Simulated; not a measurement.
{"formula": "Cu2MgF8", "space_group": "P2_1/c", "property": "orbital make-up of the electronic states", "method": {"name": "r²SCAN, with Löwdin's projections of the states", "program": "our DFT code", "known_error": "In our tests on 61 crystals, our DFT code and VASP agreed within 0.05 eV on a centre and 1 point on a share nine times in ten, but another choice of orbitals often changes a share by 10 to 60% of itself, and typically moves a centre by 0.1 eV, or by 0.3 for an early metal's d and 0.7 for a metal's p."}, "notes": ["Our DFT code projects the states on free atoms' orbitals, made orthogonal by Löwdin's method, and our own script averages over energy, so counts and shares are approximate.", "A shell's centre is the mean energy of the middle 80% of its filled states, over all its element's atoms, and its marks are the means around their 10% and 90% points. Its count includes its share of the bonds, so a formally empty shell has one too.", "What a shell has below the lowest energy that is counted, as in the 2s bands of N, O and F, is left out, so its count can be short.", "Energies are from the valence-band top, and states are counted down to −12 eV. A shell may have gaps between its marks, so its centre is a mean and needn't be a level. Weight in a distant band can pull a mark far out, and the centre too.", "The shares of the highest filled and the lowest empty state are means over any states that are degenerate with them. Those within 0.3 eV can differ, since a flatter band nearby can outweigh that state.", "The rest of the states lies in shells that aren't named, such as most elements' outer s, or in no orbital, as between the atoms. Most metals' empty p shells aren't projected on, so their neighbours' counts and shares take in part of that weight.", "The remaining notes are on the crystal's structure and ground state.", "In our tests on oxides and fluorides of Cu or Ag that is beyond divalent, the gap in r²SCAN was typically 45 to 65% narrower than HSE06's, which may itself be too wide."], "caution": "The crystal's structure or ground state is in some doubt; see the notes after the results.", "structure": {"cell": {"a": 5.276, "b": 4.951, "c": 10.578, "beta": 108.86}, "sites": [["Cu", "4e", 0.3718, 0.2399, 0.3153], ["Mg", "2a", 0, 0, 0], ["F", "4e", 0.0861, 0.1994, 0.1735], ["F", "4e", 0.1711, 0.2234, 0.4199], ["F", "4e", 0.3404, 0.7127, 0.5447], ["F", "4e", 0.4288, 0.7468, 0.288]], "relaxed_in": "r²SCAN", "starting_structure": "a guess, made by putting other elements into another crystal's structure, and relaxing or resizing it with learned potentials"}, "values": {"filled_shells": {"Cu 3d": {"electrons_per_atom": 8.8, "centre_eV": -2.41, "lower_mark_eV": -5.1, "upper_mark_eV": -0.4}, "F 2p": {"electrons_per_atom": 5.6, "centre_eV": -2.53, "lower_mark_eV": -4.9, "upper_mark_eV": -0.7}}, "shares_within_0.3_eV_of_the_valence_band_top_percent": {"Cu 3d": 52, "F 2p": 46, "the rest": 2}, "shares_within_0.3_eV_of_the_conduction_band_bottom_percent": {"Cu 3d": 49, "F 2p": 47, "the rest": 4}, "shares_of_the_highest_filled_state_percent": {"Cu 3d": 52, "F 2p": 46, "the rest": 2}, "shares_of_the_lowest_empty_state_percent": {"Cu 3d": 52, "F 2p": 43, "the rest": 6}}, "ground_state": {"method": "r²SCAN", "program": "our DFT code", "energy_above_hull_meV_per_atom": 103, "magnetic_order": "none"}, "notes_on_the_results": {"notes": ["The remaining notes are on the crystal's structure and ground state.", "Learned potentials relaxed some other structures of this formula and put them higher, and DFT didn't calculate them, so one may still be lower."]}, "run_times": {"this_property": ["Our DFT code, r²SCAN single point with density of states (22 atoms, 75 k-points, 726-point k-mesh for the density of states): 37 s on 16 vCPUs (AMD EPYC)."]}}